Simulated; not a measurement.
{"series": "Reactions with SiH2Cl2 in the gas: silylation, by its H–SiHCl2, at a precursor's Cl", "what_changes": "the precursor, which may be a fragment of one or the product of its earlier exchanges, and may never have been made", "about": "These values are gathered from the members' own records, and the series may have further members that aren't given here. A pair of members is compared in the methods that have both. The methods disagree on it if two put it in opposite orders, each by more than any stated margin, and it's otherwise too close to tell if one is within that margin. Signs are counted likewise. A percentage is null where the mean size is within the margin. Agreement between methods doesn't show that they're right.", "quantities": [{"quantity": "the reaction's enthalpy at 298 K, in kJ/mol", "methods_and_checks": ["Single points in def2-TZVPD in PySCF, on ωB97X-D3(BJ) structures (or in a few cases ωB97X-V's) that the learned potential OrbMol-v2 proposed, with harmonic thermal terms. Each is one reaction of free molecules in the gas, which was listed by rule, and the pair may react faster in another way. Against measurements on small molecules, ωB97M-V missed three of our five marks. Its reaction enthalpies are off by 7 kJ/mol on average (8%) in 27 cases with no transition metal, which passed, and by 20 (24%) in 14 with one, which missed. Its 16 rates of abstraction are off threefold on average, which passed. Its 12 other rates are off twentyfold, and their changes between like cases by 106%, which missed. The worst are its only two of transition metals: Ti(NMe2)4 with NH3 is ten million times too slow, for no known reason, and Fe(CO)4 with H2, which changes spin, 20,000 times too fast. Its 20 activation energies are off by 7 kJ/mol (42%), which missed. In that order CCSD(T), which lacks that Ti case, is off by 6%, 16%, elevenfold, eightfold and 21%. Four more cases have no calculated rate. Nearly all the rates are of silanes and germanes, and none is of Mo, W, Ru, Rh or Ir, nor of an exchange between centres, a silylation, an addition to an oxo or a transfer of O."], "members": [{"member": "Al(CH3)2Cl + SiH2Cl2 → Al(SiHCl2)(CH3)2 + HCl", "ωB97M-V": 171.9, "PW6B95-D3(BJ)": 164.0, "PBE0-D3(BJ)": 155.5, "r²SCAN-D4": 168.8}, {"member": "AlCl3 + SiH2Cl2 → Al(SiHCl2)Cl2 + HCl", "ωB97M-V": 152.8, "PW6B95-D3(BJ)": 144.0, "PBE0-D3(BJ)": 135.7, "r²SCAN-D4": 150.0}, {"member": "BCl3 + SiH2Cl2 → BCl2SiHCl2 + HCl", "ωB97M-V": 92.7, "PW6B95-D3(BJ)": 90.5, "PBE0-D3(BJ)": 84.9, "r²SCAN-D4": 91.6}, {"member": "Co(tmeda)Cl2 + SiH2Cl2 → Co(SiHCl2)(tmeda)Cl + HCl (tmeda is tetramethylethylenediamine, C6H16N2) (Co(tmeda)Cl2 as a quartet) (Co(SiHCl2)(tmeda)Cl as a quartet)", "ωB97M-V": 113.0, "PW6B95-D3(BJ)": 111.4, "PBE0-D3(BJ)": 103.8, "r²SCAN-D4": 104.5}, {"member": "CoCl2 + SiH2Cl2 → Co(SiHCl2)Cl + HCl (CoCl2 as a quartet) (Co(SiHCl2)Cl as a quartet)", "note": "Its own record has doubts.", "ωB97M-V": 142.2, "PW6B95-D3(BJ)": 131.5, "PBE0-D3(BJ)": 129.3, "r²SCAN-D4": 131.7}, {"member": "CrO2Cl2 + SiH2Cl2 → CrO2(SiHCl2)Cl + HCl", "note": "Its own record has doubts.", "ωB97M-V": 23.9, "PW6B95-D3(BJ)": 38.1, "PBE0-D3(BJ)": 39.3, "r²SCAN-D4": 69.9}, {"member": "CuCl + SiH2Cl2 → Cu(SiHCl2) + HCl", "ωB97M-V": 60.4, "PW6B95-D3(BJ)": 52.7, "PBE0-D3(BJ)": 48.5, "r²SCAN-D4": 44.7}, {"member": "GeCl4 + SiH2Cl2 → GeCl3SiHCl2 + HCl", "ωB97M-V": 46.8, "PW6B95-D3(BJ)": 42.4, "PBE0-D3(BJ)": 36.5, "r²SCAN-D4": 43.5}, {"member": "HfCl4 + SiH2Cl2 → Hf(SiHCl2)Cl3 + HCl", "note": "Its own record has doubts.", "ωB97M-V": 194.0, "PW6B95-D3(BJ)": 187.3, "PBE0-D3(BJ)": 185.5, "r²SCAN-D4": 197.8}, {"member": "InCl3 + SiH2Cl2 → In(SiHCl2)Cl2 + HCl", "ωB97M-V": 68.6, "PW6B95-D3(BJ)": 64.2, "PBE0-D3(BJ)": 58.5, "r²SCAN-D4": 65.9}, {"member": "IrCl(CO)3 + SiH2Cl2 → Ir(SiHCl2)(CO)3 + HCl", "ωB97M-V": 20.5, "PW6B95-D3(BJ)": 22.0, "PBE0-D3(BJ)": 15.3, "r²SCAN-D4": 24.5}, {"member": "IrCl3 + SiH2Cl2 → Ir(SiHCl2)Cl2 + HCl (IrCl3 as a triplet) (Ir(SiHCl2)Cl2 as a triplet)", "note": "Its own record has doubts.", "ωB97M-V": -97.6, "PW6B95-D3(BJ)": -91.9, "PBE0-D3(BJ)": -94.9, "r²SCAN-D4": -87.9}, {"member": "MoCl4 + SiH2Cl2 → Mo(SiHCl2)Cl3 + HCl (MoCl4 as a triplet) (Mo(SiHCl2)Cl3 as a triplet)", "ωB97M-V": 69.9, "PW6B95-D3(BJ)": 73.8, "PBE0-D3(BJ)": 67.3, "r²SCAN-D4": 80.6}, {"member": "MoCl5 + SiH2Cl2 → Mo(SiHCl2)Cl4 + HCl", "note": "Its own record has doubts.", "ωB97M-V": 20.5, "PW6B95-D3(BJ)": 25.0, "PBE0-D3(BJ)": 26.1, "r²SCAN-D4": 49.7}, {"member": "MoO2Cl2 + SiH2Cl2 → MoO2(SiHCl2)Cl + HCl", "note": "Its own record has doubts.", "ωB97M-V": 110.7, "PW6B95-D3(BJ)": 112.3, "PBE0-D3(BJ)": 108.4, "r²SCAN-D4": 125.3}, {"member": "MoOCl3 + SiH2Cl2 → MoO(SiHCl2)Cl2 + HCl", "ωB97M-V": 55.0, "PW6B95-D3(BJ)": 58.1, "PBE0-D3(BJ)": 52.9, "r²SCAN-D4": 68.2}, {"member": "MoOCl4 + SiH2Cl2 → MoO(SiHCl2)Cl3 + HCl", "ωB97M-V": 12.7, "PW6B95-D3(BJ)": 23.0, "PBE0-D3(BJ)": 21.0, "r²SCAN-D4": 48.3}, {"member": "NbCl5 + SiH2Cl2 → Nb(SiHCl2)Cl4 + HCl", "note": "Its own record has doubts.", "ωB97M-V": 82.5, "PW6B95-D3(BJ)": 82.4, "PBE0-D3(BJ)": 82.7, "r²SCAN-D4": 102.9}, {"member": "Ni(tmeda)Cl2 + SiH2Cl2 → Ni(SiHCl2)(tmeda)Cl + HCl (tmeda is tetramethylethylenediamine, C6H16N2) (Ni(tmeda)Cl2 as a triplet)", "note": "Its own record has doubts.", "ωB97M-V": 100.1, "PW6B95-D3(BJ)": 91.7, "PBE0-D3(BJ)": 94.3, "r²SCAN-D4": 72.6}, {"member": "NiCl2 + SiH2Cl2 → Ni(SiHCl2)Cl + HCl (NiCl2 as a triplet)", "note": "Its own record has doubts.", "ωB97M-V": 96.0, "PW6B95-D3(BJ)": 91.4, "PBE0-D3(BJ)": 96.7, "r²SCAN-D4": 75.8}, {"member": "PtCl2(CO)2 + SiH2Cl2 → Pt(SiHCl2)Cl(CO)2 + HCl", "note": "Its own record has doubts.", "ωB97M-V": -37.8, "PW6B95-D3(BJ)": -31.0, "PBE0-D3(BJ)": -31.5, "r²SCAN-D4": -19.1}, {"member": "ReCl5 + SiH2Cl2 → Re(SiHCl2)Cl4 + HCl (ReCl5 as a triplet) (Re(SiHCl2)Cl4 as a triplet)", "note": "Its own record has doubts.", "ωB97M-V": 28.6, "PW6B95-D3(BJ)": 29.2, "PBE0-D3(BJ)": 30.2, "r²SCAN-D4": 46.1}, {"member": "RhCl(CO)2 + SiH2Cl2 → Rh(SiHCl2)(CO)2 + HCl", "note": "Its own record has doubts.", "ωB97M-V": 6.5, "PW6B95-D3(BJ)": 6.8, "PBE0-D3(BJ)": 7.8, "r²SCAN-D4": 15.6}, {"member": "RhCl(PF3)2 + SiH2Cl2 → Rh(SiHCl2)(PF3)2 + HCl", "note": "Its own record has doubts.", "ωB97M-V": 1.0, "PW6B95-D3(BJ)": -0.7, "PBE0-D3(BJ)": -1.2, "r²SCAN-D4": 10.6}, {"member": "RhCl3 + SiH2Cl2 → Rh(SiHCl2)Cl2 + HCl", "note": "Its own record has doubts.", "ωB97M-V": -97.4, "PW6B95-D3(BJ)": -91.1, "PBE0-D3(BJ)": -93.8, "r²SCAN-D4": -79.7}, {"member": "RuCl4 + SiH2Cl2 → Ru(SiHCl2)Cl3 + HCl (Ru(SiHCl2)Cl3 as a triplet)", "note": "Its own record has doubts.", "ωB97M-V": -51.5, "PW6B95-D3(BJ)": -46.7, "PBE0-D3(BJ)": -56.2, "r²SCAN-D4": -41.7}, {"member": "ScCl3 + SiH2Cl2 → Sc(SiHCl2)Cl2 + HCl", "note": "Its own record has doubts. ", "ωB97M-V": 152.0, "PW6B95-D3(BJ)": 146.9, "PBE0-D3(BJ)": 144.8, "r²SCAN-D4": 154.4}, {"member": "SiCl4 + SiH2Cl2 → SiHCl2SiCl3 + HCl", "ωB97M-V": 96.2, "PW6B95-D3(BJ)": 88.2, "PBE0-D3(BJ)": 80.2, "r²SCAN-D4": 90.4}, {"member": "SiH2Cl2 + SiH2Cl2 → SiH2ClSiHCl2 + HCl", "ωB97M-V": 103.4, "PW6B95-D3(BJ)": 96.6, "PBE0-D3(BJ)": 88.2, "r²SCAN-D4": 97.9}, {"member": "SiHCl3 + SiH2Cl2 → SiHCl2SiHCl2 + HCl", "ωB97M-V": 104.3, "PW6B95-D3(BJ)": 96.8, "PBE0-D3(BJ)": 88.6, "r²SCAN-D4": 99.1}, {"member": "SnCl2 + SiH2Cl2 → Sn(SiHCl2)Cl + HCl", "ωB97M-V": 129.7, "PW6B95-D3(BJ)": 125.7, "PBE0-D3(BJ)": 119.7, "r²SCAN-D4": 130.9}, {"member": "SnCl4 + SiH2Cl2 → Sn(SiHCl2)Cl3 + HCl", "ωB97M-V": 48.1, "PW6B95-D3(BJ)": 43.4, "PBE0-D3(BJ)": 37.3, "r²SCAN-D4": 45.6}, {"member": "TaCl5 + SiH2Cl2 → Ta(SiHCl2)Cl4 + HCl", "note": "Its own record has doubts.", "ωB97M-V": 112.4, "PW6B95-D3(BJ)": 107.7, "PBE0-D3(BJ)": 107.8, "r²SCAN-D4": 123.8}, {"member": "Ti(CH3)Cl3 + SiH2Cl2 → Ti(SiHCl2)(CH3)Cl2 + HCl", "ωB97M-V": 176.6, "PW6B95-D3(BJ)": 176.7, "PBE0-D3(BJ)": 172.4, "r²SCAN-D4": 189.8}, {"member": "TiCl4 + SiH2Cl2 → Ti(SiHCl2)Cl3 + HCl", "ωB97M-V": 147.7, "PW6B95-D3(BJ)": 152.8, "PBE0-D3(BJ)": 150.1, "r²SCAN-D4": 171.1}, {"member": "VCl4 + SiH2Cl2 → V(SiHCl2)Cl3 + HCl", "note": "Its own record has doubts.", "ωB97M-V": 91.7, "PW6B95-D3(BJ)": 100.5, "PBE0-D3(BJ)": 98.3, "r²SCAN-D4": 121.5}, {"member": "VOCl3 + SiH2Cl2 → VO(SiHCl2)Cl2 + HCl", "note": "Its own record has doubts.", "ωB97M-V": 88.3, "PW6B95-D3(BJ)": 99.3, "PBE0-D3(BJ)": 99.0, "r²SCAN-D4": 124.7}, {"member": "WCl5 + SiH2Cl2 → W(SiHCl2)Cl4 + HCl", "note": "Its own record has doubts.", "ωB97M-V": 61.3, "PW6B95-D3(BJ)": 60.0, "PBE0-D3(BJ)": 60.0, "r²SCAN-D4": 77.8}, {"member": "WO2Cl2 + SiH2Cl2 → WO2(SiHCl2)Cl + HCl", "ωB97M-V": 118.4, "PW6B95-D3(BJ)": 118.3, "PBE0-D3(BJ)": 114.1, "r²SCAN-D4": 128.8}, {"member": "WOCl4 + SiH2Cl2 → WO(SiHCl2)Cl3 + HCl", "ωB97M-V": 57.3, "PW6B95-D3(BJ)": 60.9, "PBE0-D3(BJ)": 57.3, "r²SCAN-D4": 76.5}, {"member": "YCl3 + SiH2Cl2 → Y(SiHCl2)Cl2 + HCl", "note": "Its own record has doubts. ", "ωB97M-V": 155.3, "PW6B95-D3(BJ)": 149.5, "PBE0-D3(BJ)": 147.9, "r²SCAN-D4": 158.6}, {"member": "ZnCl2 + SiH2Cl2 → Zn(SiHCl2)Cl + HCl", "ωB97M-V": 92.2, "PW6B95-D3(BJ)": 89.4, "PBE0-D3(BJ)": 84.2, "r²SCAN-D4": 90.2}, {"member": "ZrCl4 + SiH2Cl2 → Zr(SiHCl2)Cl3 + HCl", "note": "Its own record has doubts.", "ωB97M-V": 188.4, "PW6B95-D3(BJ)": 182.1, "PBE0-D3(BJ)": 180.3, "r²SCAN-D4": 193.0}], "agreement": {"margin": 4.0, "all methods": {"on_each_member's_sign": {"agree": 42, "disagree": 0, "too_close_to_tell": 1}, "on_each_pair's_order": {"agree": 797, "disagree": 47, "too_close_to_tell": 59}}, "PW6B95-D3(BJ) against ωB97M-V": {"on_each_member's_sign": {"agree": 42, "disagree": 0, "too_close_to_tell": 1}, "on_each_pair's_order": {"agree": 851, "disagree": 11, "too_close_to_tell": 41}, "mean_difference": -0.793, "mean_absolute_difference_as_percent_of_the_mean_size": 5.6, "mean_absolute_difference_in_changes_between_members_as_percent_of_their_mean_size": 8.9}, "PBE0-D3(BJ) against ωB97M-V": {"on_each_member's_sign": {"agree": 42, "disagree": 0, "too_close_to_tell": 1}, "on_each_pair's_order": {"agree": 843, "disagree": 16, "too_close_to_tell": 44}, "mean_difference": -4.1, "mean_absolute_difference_as_percent_of_the_mean_size": 7.9, "mean_absolute_difference_in_changes_between_members_as_percent_of_their_mean_size": 11.3}, "r²SCAN-D4 against ωB97M-V": {"on_each_member's_sign": {"agree": 42, "disagree": 0, "too_close_to_tell": 1}, "on_each_pair's_order": {"agree": 804, "disagree": 39, "too_close_to_tell": 60}, "mean_difference": 7.56, "mean_absolute_difference_as_percent_of_the_mean_size": 14.4, "mean_absolute_difference_in_changes_between_members_as_percent_of_their_mean_size": 21.8}}}, {"quantity": "the enthalpy of the fastest path's highest saddle over the free reactants at 298 K, in kJ/mol", "methods_and_checks": ["Single points in def2-TZVPD in PySCF, on ωB97X-D3(BJ) structures (or in a few cases ωB97X-V's) that the learned potential OrbMol-v2 proposed, with harmonic thermal terms. Each is one reaction of free molecules in the gas, which was listed by rule, and the pair may react faster in another way. Against measurements on small molecules, ωB97M-V missed three of our five marks. Its reaction enthalpies are off by 7 kJ/mol on average (8%) in 27 cases with no transition metal, which passed, and by 20 (24%) in 14 with one, which missed. Its 16 rates of abstraction are off threefold on average, which passed. Its 12 other rates are off twentyfold, and their changes between like cases by 106%, which missed. The worst are its only two of transition metals: Ti(NMe2)4 with NH3 is ten million times too slow, for no known reason, and Fe(CO)4 with H2, which changes spin, 20,000 times too fast. Its 20 activation energies are off by 7 kJ/mol (42%), which missed. In that order CCSD(T), which lacks that Ti case, is off by 6%, 16%, elevenfold, eightfold and 21%. Four more cases have no calculated rate. Nearly all the rates are of silanes and germanes, and none is of Mo, W, Ru, Rh or Ir, nor of an exchange between centres, a silylation, an addition to an oxo or a transfer of O."], "members": [{"member": "Al(CH3)2Cl + SiH2Cl2 → Al(SiHCl2)(CH3)2 + HCl", "ωB97M-V": 168.3, "PW6B95-D3(BJ)": 153.7, "PBE0-D3(BJ)": 138.1, "r²SCAN-D4": 143.3}, {"member": "AlCl3 + SiH2Cl2 → Al(SiHCl2)Cl2 + HCl", "ωB97M-V": 174.0, "PW6B95-D3(BJ)": 157.3, "PBE0-D3(BJ)": 139.0, "r²SCAN-D4": 143.4}, {"member": "BCl3 + SiH2Cl2 → BCl2SiHCl2 + HCl", "ωB97M-V": 187.7, "PW6B95-D3(BJ)": 178.3, "PBE0-D3(BJ)": 158.8, "r²SCAN-D4": 162.2}, {"member": "Co(tmeda)Cl2 + SiH2Cl2 → Co(SiHCl2)(tmeda)Cl + HCl (tmeda is tetramethylethylenediamine, C6H16N2) (Co(tmeda)Cl2 as a quartet) (Co(SiHCl2)(tmeda)Cl as a quartet)", "ωB97M-V": 145.1, "PW6B95-D3(BJ)": 131.3, "PBE0-D3(BJ)": 120.2, "r²SCAN-D4": 111.0}, {"member": "CoCl2 + SiH2Cl2 → Co(SiHCl2)Cl + HCl (CoCl2 as a quartet) (Co(SiHCl2)Cl as a quartet)", "note": "Its own record has doubts.", "ωB97M-V": 125.0, "PW6B95-D3(BJ)": 124.3, "PBE0-D3(BJ)": 124.3, "r²SCAN-D4": 134.5}, {"member": "CuCl + SiH2Cl2 → Cu(SiHCl2) + HCl", "ωB97M-V": 94.5, "PW6B95-D3(BJ)": 82.8, "PBE0-D3(BJ)": 66.9, "r²SCAN-D4": 23.5}, {"member": "GeCl4 + SiH2Cl2 → GeCl3SiHCl2 + HCl", "ωB97M-V": 257.2, "PW6B95-D3(BJ)": 239.3, "PBE0-D3(BJ)": 225.6, "r²SCAN-D4": 224.7}, {"member": "HfCl4 + SiH2Cl2 → Hf(SiHCl2)Cl3 + HCl", "note": "Its own record has doubts.", "ωB97M-V": 193.9, "PW6B95-D3(BJ)": 180.2, "PBE0-D3(BJ)": 174.5, "r²SCAN-D4": 181.7}, {"member": "InCl3 + SiH2Cl2 → In(SiHCl2)Cl2 + HCl", "ωB97M-V": 159.5, "PW6B95-D3(BJ)": 146.7, "PBE0-D3(BJ)": 130.0, "r²SCAN-D4": 127.7}, {"member": "IrCl(CO)3 + SiH2Cl2 → Ir(SiHCl2)(CO)3 + HCl", "ωB97M-V": 45.0, "PW6B95-D3(BJ)": 53.8, "PBE0-D3(BJ)": 33.4, "r²SCAN-D4": 31.1}, {"member": "IrCl3 + SiH2Cl2 → Ir(SiHCl2)Cl2 + HCl (IrCl3 as a triplet) (Ir(SiHCl2)Cl2 as a triplet)", "note": "Its own record has doubts.", "ωB97M-V": -48.1, "PW6B95-D3(BJ)": -50.9, "PBE0-D3(BJ)": -66.8, "r²SCAN-D4": -71.5}, {"member": "MoCl4 + SiH2Cl2 → Mo(SiHCl2)Cl3 + HCl (MoCl4 as a triplet) (Mo(SiHCl2)Cl3 as a triplet)", "ωB97M-V": 147.6, "PW6B95-D3(BJ)": 135.6, "PBE0-D3(BJ)": 121.7, "r²SCAN-D4": 124.8}, {"member": "MoCl5 + SiH2Cl2 → Mo(SiHCl2)Cl4 + HCl", "note": "Its own record has doubts.", "ωB97M-V": 90.1, "PW6B95-D3(BJ)": 82.6, "PBE0-D3(BJ)": 74.7, "r²SCAN-D4": 80.7}, {"member": "MoO2Cl2 + SiH2Cl2 → MoO2(SiHCl2)Cl + HCl", "note": "Its own record has doubts.", "ωB97M-V": 170.2, "PW6B95-D3(BJ)": 161.8, "PBE0-D3(BJ)": 148.3, "r²SCAN-D4": 156.4}, {"member": "MoOCl3 + SiH2Cl2 → MoO(SiHCl2)Cl2 + HCl", "ωB97M-V": 112.9, "PW6B95-D3(BJ)": 105.4, "PBE0-D3(BJ)": 89.8, "r²SCAN-D4": 98.9}, {"member": "MoOCl4 + SiH2Cl2 → MoO(SiHCl2)Cl3 + HCl", "ωB97M-V": 132.6, "PW6B95-D3(BJ)": 121.8, "PBE0-D3(BJ)": 113.0, "r²SCAN-D4": 119.6}, {"member": "NbCl5 + SiH2Cl2 → Nb(SiHCl2)Cl4 + HCl", "note": "Its own record has doubts.", "ωB97M-V": 126.7, "PW6B95-D3(BJ)": 110.3, "PBE0-D3(BJ)": 105.5, "r²SCAN-D4": 116.6}, {"member": "Ni(tmeda)Cl2 + SiH2Cl2 → Ni(SiHCl2)(tmeda)Cl + HCl (tmeda is tetramethylethylenediamine, C6H16N2) (Ni(tmeda)Cl2 as a triplet)", "note": "Its own record has doubts.", "ωB97M-V": 129.9, "PW6B95-D3(BJ)": 118.0, "PBE0-D3(BJ)": 106.7, "r²SCAN-D4": 101.7}, {"member": "NiCl2 + SiH2Cl2 → Ni(SiHCl2)Cl + HCl (NiCl2 as a triplet)", "note": "Its own record has doubts.", "ωB97M-V": 76.5, "PW6B95-D3(BJ)": 69.6, "PBE0-D3(BJ)": 63.0, "r²SCAN-D4": 17.6}, {"member": "PtCl2(CO)2 + SiH2Cl2 → Pt(SiHCl2)Cl(CO)2 + HCl", "note": "Its own record has doubts.", "ωB97M-V": 114.9, "PW6B95-D3(BJ)": 117.9, "PBE0-D3(BJ)": 108.5, "r²SCAN-D4": 109.8}, {"member": "RhCl(CO)2 + SiH2Cl2 → Rh(SiHCl2)(CO)2 + HCl", "note": "Its own record has doubts.", "ωB97M-V": -1.1, "PW6B95-D3(BJ)": 1.9, "PBE0-D3(BJ)": -8.2, "r²SCAN-D4": -11.3}, {"member": "RhCl(PF3)2 + SiH2Cl2 → Rh(SiHCl2)(PF3)2 + HCl", "note": "Its own record has doubts.", "ωB97M-V": -5.6, "PW6B95-D3(BJ)": -8.4, "PBE0-D3(BJ)": -20.3, "r²SCAN-D4": -22.6}, {"member": "SiCl4 + SiH2Cl2 → SiHCl2SiCl3 + HCl", "ωB97M-V": 284.9, "PW6B95-D3(BJ)": 265.5, "PBE0-D3(BJ)": 250.8, "r²SCAN-D4": 254.4}, {"member": "SiH2Cl2 + SiH2Cl2 → SiH2ClSiHCl2 + HCl", "ωB97M-V": 249.7, "PW6B95-D3(BJ)": 231.5, "PBE0-D3(BJ)": 216.2, "r²SCAN-D4": 219.1}, {"member": "SiHCl3 + SiH2Cl2 → SiHCl2SiHCl2 + HCl", "ωB97M-V": 267.1, "PW6B95-D3(BJ)": 248.7, "PBE0-D3(BJ)": 233.1, "r²SCAN-D4": 236.1}, {"member": "SnCl2 + SiH2Cl2 → Sn(SiHCl2)Cl + HCl", "ωB97M-V": 142.7, "PW6B95-D3(BJ)": 128.1, "PBE0-D3(BJ)": 112.8, "r²SCAN-D4": 114.0}, {"member": "SnCl4 + SiH2Cl2 → Sn(SiHCl2)Cl3 + HCl", "ωB97M-V": 219.8, "PW6B95-D3(BJ)": 201.7, "PBE0-D3(BJ)": 187.5, "r²SCAN-D4": 185.5}, {"member": "TaCl5 + SiH2Cl2 → Ta(SiHCl2)Cl4 + HCl", "note": "Its own record has doubts.", "ωB97M-V": 152.4, "PW6B95-D3(BJ)": 140.5, "PBE0-D3(BJ)": 129.0, "r²SCAN-D4": 138.6}, {"member": "Ti(CH3)Cl3 + SiH2Cl2 → Ti(SiHCl2)(CH3)Cl2 + HCl", "ωB97M-V": 189.3, "PW6B95-D3(BJ)": 178.9, "PBE0-D3(BJ)": 165.8, "r²SCAN-D4": 177.5}, {"member": "TiCl4 + SiH2Cl2 → Ti(SiHCl2)Cl3 + HCl", "ωB97M-V": 195.5, "PW6B95-D3(BJ)": 184.0, "PBE0-D3(BJ)": 171.3, "r²SCAN-D4": 182.5}, {"member": "VCl4 + SiH2Cl2 → V(SiHCl2)Cl3 + HCl", "note": "Its own record has doubts.", "ωB97M-V": 157.4, "PW6B95-D3(BJ)": 149.4, "PBE0-D3(BJ)": 139.9, "r²SCAN-D4": 154.5}, {"member": "VOCl3 + SiH2Cl2 → VO(SiHCl2)Cl2 + HCl", "note": "Its own record has doubts.", "ωB97M-V": 155.6, "PW6B95-D3(BJ)": 150.8, "PBE0-D3(BJ)": 140.6, "r²SCAN-D4": 154.1}, {"member": "WCl5 + SiH2Cl2 → W(SiHCl2)Cl4 + HCl", "note": "Its own record has doubts.", "ωB97M-V": 127.5, "PW6B95-D3(BJ)": 116.4, "PBE0-D3(BJ)": 105.2, "r²SCAN-D4": 108.8}, {"member": "WO2Cl2 + SiH2Cl2 → WO2(SiHCl2)Cl + HCl", "ωB97M-V": 177.1, "PW6B95-D3(BJ)": 168.0, "PBE0-D3(BJ)": 154.0, "r²SCAN-D4": 161.2}, {"member": "WOCl4 + SiH2Cl2 → WO(SiHCl2)Cl3 + HCl", "ωB97M-V": 145.9, "PW6B95-D3(BJ)": 134.2, "PBE0-D3(BJ)": 123.7, "r²SCAN-D4": 129.6}, {"member": "ZnCl2 + SiH2Cl2 → Zn(SiHCl2)Cl + HCl", "ωB97M-V": 176.6, "PW6B95-D3(BJ)": 162.9, "PBE0-D3(BJ)": 146.9, "r²SCAN-D4": 142.5}, {"member": "ZrCl4 + SiH2Cl2 → Zr(SiHCl2)Cl3 + HCl", "note": "Its own record has doubts.", "ωB97M-V": 189.9, "PW6B95-D3(BJ)": 176.2, "PBE0-D3(BJ)": 170.1, "r²SCAN-D4": 178.5}], "agreement": {"margin": 4.0, "all methods": {"on_each_member's_sign": {"agree": 36, "disagree": 0, "too_close_to_tell": 1}, "on_each_pair's_order": {"agree": 596, "disagree": 25, "too_close_to_tell": 45}}, "PW6B95-D3(BJ) against ωB97M-V": {"on_each_member's_sign": {"agree": 36, "disagree": 0, "too_close_to_tell": 1}, "on_each_pair's_order": {"agree": 627, "disagree": 2, "too_close_to_tell": 37}, "mean_difference": -10.2, "mean_absolute_difference_as_percent_of_the_mean_size": 7.4, "mean_absolute_difference_in_changes_between_members_as_percent_of_their_mean_size": 9.1}, "PBE0-D3(BJ) against ωB97M-V": {"on_each_member's_sign": {"agree": 36, "disagree": 0, "too_close_to_tell": 1}, "on_each_pair's_order": {"agree": 620, "disagree": 5, "too_close_to_tell": 41}, "mean_difference": -22.6, "mean_absolute_difference_as_percent_of_the_mean_size": 15.1, "mean_absolute_difference_in_changes_between_members_as_percent_of_their_mean_size": 11.9}, "r²SCAN-D4 against ωB97M-V": {"on_each_member's_sign": {"agree": 36, "disagree": 0, "too_close_to_tell": 1}, "on_each_pair's_order": {"agree": 601, "disagree": 22, "too_close_to_tell": 43}, "mean_difference": -21.3, "mean_absolute_difference_as_percent_of_the_mean_size": 14.6, "mean_absolute_difference_in_changes_between_members_as_percent_of_their_mean_size": 20.5}}}]}